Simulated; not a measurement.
{"formula": "Y3AgO6", "space_group": "P-1", "property": "infrared spectrum", "method": {"name": "r²SCAN, from the harmonic vibrations at Γ and the Born charges", "program": "dft", "known_error": "In our tests of r²SCAN on 200 measured infrared and Raman lines of 41 crystals, half of the frequencies were within 1.6% and nine in ten within 7%, soft ones worst, but no intensity was compared with a measurement."}, "notes": ["By symmetry, the optical modes are 12Ag, seen in Raman spectra alone; and 15Au, seen in infrared spectra alone.", "Only a few kinds of bond are examined in naming a mode's motion, so it may also stretch others.", "The lines are at their harmonic, transverse frequencies. Stability away from Γ wasn't calculated. Intensities are areas, averaged over directions and for a mole of the formula as it's written. A relative one has the largest as 100, and is null where symmetry forbids the line. Only the main shares of the kinetic energy are given.", "The remaining notes are on the crystal's structure and ground state.", "In our tests on oxides and fluorides of Cu or Ag that is beyond divalent, the gap in r²SCAN was typically 45 to 65% narrower than HSE06's, which may itself be too wide."], "caution": "Some of these results are doubtful; see the notes after them.", "structure": {"cell": {"a": 3.565, "b": 5.534, "c": 7.016, "alpha": 90.11, "beta": 102.85, "gamma": 91.29}, "sites": [["Ag", "1a", 0, 0, 0], ["Y", "1b", 0, 0, 0.5], ["Y", "2i", 0.3862, 0.4685, 0.2351], ["O", "2i", 0.1296, 0.8002, 0.7879], ["O", "2i", 0.1662, 0.3134, 0.8935], ["O", "2i", 0.4773, 0.7436, 0.4714]], "relaxed_in": "r²SCAN", "starting_structure": "a guess, made by putting other elements into another crystal's structure, and relaxing or resizing it with learned potentials"}, "values": {"infrared_active_lines": 15, "strongest_line_cm-1": 331, "its_intensity_km_per_mol": 1354, "total_intensity_km_per_mol": 7936, "highest_polar_longitudinal_frequency_cm-1": 655, "lines": [{"frequency_cm-1": 104, "symmetry": "Au", "relative_intensity": 12, "raman_active": false, "kinetic_energy": "Y 63%, O 23%"}, {"frequency_cm-1": 124, "symmetry": "Au", "relative_intensity": 2, "raman_active": false, "kinetic_energy": "Ag 48%, Y 47%"}, {"frequency_cm-1": 142, "symmetry": "Ag", "relative_intensity": null, "raman_active": true, "kinetic_energy": "Y 92%"}, {"frequency_cm-1": 154, "symmetry": "Au", "relative_intensity": 2, "raman_active": false, "kinetic_energy": "Y 69%, Ag 27%"}, {"frequency_cm-1": 172, "symmetry": "Au", "relative_intensity": 10, "raman_active": false, "kinetic_energy": "Y 67%, Ag 22%"}, {"frequency_cm-1": 173, "symmetry": "Ag", "relative_intensity": null, "raman_active": true, "kinetic_energy": "Y 87%"}, {"frequency_cm-1": 203, "symmetry": "Au", "relative_intensity": 12, "raman_active": false, "kinetic_energy": "Ag 45%, Y 42%"}, {"frequency_cm-1": 228, "symmetry": "Ag", "relative_intensity": null, "raman_active": true, "kinetic_energy": "Y 71%, O 29%"}, {"frequency_cm-1": 267, "symmetry": "Au", "relative_intensity": 16, "raman_active": false, "kinetic_energy": "Y 67%, O 17%, Ag 16%"}, {"frequency_cm-1": 277, "symmetry": "Ag", "relative_intensity": null, "raman_active": true, "kinetic_energy": "O 75%, Y 25%"}, {"frequency_cm-1": 296, "symmetry": "Au", "relative_intensity": 68, "raman_active": false, "kinetic_energy": "O 67%, Y 22%"}, {"frequency_cm-1": 298, "symmetry": "Ag", "relative_intensity": null, "raman_active": true, "kinetic_energy": "O 87%"}, {"frequency_cm-1": 318, "symmetry": "Au", "relative_intensity": 93, "raman_active": false, "kinetic_energy": "O 77%, Y 21%"}, {"frequency_cm-1": 331, "symmetry": "Au", "relative_intensity": 100, "raman_active": false, "kinetic_energy": "O 83%"}, {"frequency_cm-1": 356, "symmetry": "Ag", "relative_intensity": null, "raman_active": true, "kinetic_energy": "O 97%"}, {"frequency_cm-1": 360, "symmetry": "Au", "relative_intensity": 12, "raman_active": false, "kinetic_energy": "O 94%"}, {"frequency_cm-1": 365, "symmetry": "Ag", "relative_intensity": null, "raman_active": true, "kinetic_energy": "O 95%"}, {"frequency_cm-1": 372, "symmetry": "Au", "relative_intensity": 19, "raman_active": false, "kinetic_energy": "O 96%"}, {"frequency_cm-1": 395, "symmetry": "Ag", "relative_intensity": null, "raman_active": true, "kinetic_energy": "O 98%"}, {"frequency_cm-1": 435, "symmetry": "Au", "relative_intensity": 69, "raman_active": false, "kinetic_energy": "O 81%"}, {"frequency_cm-1": 441, "symmetry": "Ag", "relative_intensity": null, "raman_active": true, "kinetic_energy": "O 98%"}, {"frequency_cm-1": 461, "symmetry": "Au", "relative_intensity": 97, "raman_active": false, "kinetic_energy": "O 92%"}, {"frequency_cm-1": 525, "symmetry": "Ag", "relative_intensity": null, "raman_active": true, "kinetic_energy": "O 100%", "motion": "stretches Ag–O"}, {"frequency_cm-1": 552, "symmetry": "Au", "relative_intensity": 54, "raman_active": false, "kinetic_energy": "O 88%", "motion": "stretches Ag–O"}, {"frequency_cm-1": 594, "symmetry": "Ag", "relative_intensity": null, "raman_active": true, "kinetic_energy": "O 99%", "motion": "stretches Ag–O"}, {"frequency_cm-1": 604, "symmetry": "Ag", "relative_intensity": null, "raman_active": true, "kinetic_energy": "O 98%"}, {"frequency_cm-1": 617, "symmetry": "Au", "relative_intensity": 21, "raman_active": false, "kinetic_energy": "O 89%", "motion": "stretches Ag–O"}]}, "ground_state": {"method": "r²SCAN", "program": "dft", "energy_above_hull_meV_per_atom": 0, "magnetic_order": "none"}, "notes_on_the_results": {"notes": ["The second strongest line, at 461 cm⁻¹, is 97% as strong as the strongest, so a small error could make them change places.", "The Born charges, as means over directions and each element's atoms, are 1.91 for Ag, 3.99 for Y and −2.31 for O. A line's dipole needn't follow from the mean Born charges, since their principal values run from 0.68 to 2.93 for Ag, from 2.92 to 4.85 for Y and from −3.06 to −1.42 for O."]}, "run_times": {"this_property": ["r²SCAN DFPT Γ-point phonons, permittivity and Born charges with their ground state (10 atoms, 108 k-points, further k-points of its own for the field's response): 37 s on 16 vCPUs (AMD EPYC)."]}}